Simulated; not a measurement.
{"formula": "Mg2Ir3Si", "space_group": "Cmmm", "property": "orbital make-up of the electronic states", "method": {"name": "r²SCAN, with Löwdin's projections of the states", "program": "our DFT code", "known_error": "In our tests on 61 crystals, our DFT code and VASP agreed within 0.05 eV on a centre and 1 point on a share nine times in ten, but another choice of orbitals often changes a share by 10 to 60% of itself, and typically moves a centre by 0.1 eV, or by 0.3 for an early metal's d and 0.7 for a metal's p."}, "notes": ["Our DFT code projects the states on free atoms' orbitals, made orthogonal by Löwdin's method, and our own script averages over energy, so counts and shares are approximate.", "A shell's centre is the mean energy of the middle 80% of its filled states, over all its element's atoms, and its marks are the means around their 10% and 90% points. Its count includes its share of the bonds, so a formally empty shell has one too.", "Energies are from the Fermi level, and states are counted down to −12 eV, or −17 for Si 3p. A shell may have gaps between its marks, so its centre is a mean and needn't be a level. Weight in a distant band can pull a mark far out, and the centre too.", "Densities of states are of both spins, and are converged to about 5%, except beside narrow peaks and in dips. Those at the Fermi level are averaged over about 0.1 eV, so beside a steep edge they take in its tail.", "The rest of the states lies in shells that aren't named, such as most elements' outer s, or in no orbital, as between the atoms. Most metals' empty p shells aren't projected on, so their neighbours' counts and shares take in part of that weight.", "These states are calculated without spin–orbit coupling, which would split Ir 5d."], "values": {"filled_shells": {"Ir 5d": {"electrons_per_atom": 8.4, "centre_eV": -2.91, "lower_mark_eV": -5.4, "upper_mark_eV": -1.1}, "Si 3p": {"electrons_per_atom": 2.9, "centre_eV": -5.13, "lower_mark_eV": -8.0, "upper_mark_eV": -1.4}}, "states_at_the_fermi_level_per_eV_per_atom": 0.18, "mean_states_per_eV_per_atom_in_ranges_from_the_fermi_level": {"−1.5 to 0 eV": 0.64, "−0.3 to 0 eV": 0.2, "0 to 0.3 eV": 0.16, "0 to 1.5 eV": 0.25}, "shares_at_the_fermi_level_percent": {"Ir 5d": 59, "Si 3p": 10, "the rest": 31}, "states_at_the_fermi_level_per_eV_per_atom_of_its_element": {"Ir 5d": 0.21, "Si 3p": 0.1}}, "structure": {"cell": {"a": 4.333, "b": 12.821, "c": 3}, "sites": [["Mg", "4i", 0, 0.3281, 0], ["Ir", "2c", 0.5, 0, 0.5], ["Ir", "4j", 0, 0.1522, 0.5], ["Si", "2a", 0, 0, 0]], "relaxed_in": "r²SCAN", "starting_structure": "a guess, made by putting other elements into another crystal's structure, and relaxing or resizing it with learned potentials"}, "ground_state": {"method": "r²SCAN", "program": "our DFT code", "energy_above_hull_meV_per_atom": 0, "magnetic_order": "none"}, "notes_on_the_results": {"notes": ["Within 1.5 eV of the Fermi level the density of states, per eV and atom and averaged over about 0.1 eV, is highest (1.10) at −1.45 eV. Within 1.5 eV of the Fermi level it is lowest (0.13) at +0.80 eV."]}, "run_times": {"this_property": ["Our DFT code, r²SCAN single point with density of states (6 atoms, 972 k-points, 5,632-point k-mesh for the density of states): 16 s on 16 vCPUs (AMD EPYC)."]}}